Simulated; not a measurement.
{"property": "local vibrational modes of a defect", "host": "α-Al₂O₃", "formula": "Al2O3", "defect": "C on a site of O paired with Y on a site of Al", "symbol": "C_O–Y_Al", "charge": "+3", "space_group_of_the_host": "R-3c", "series": ["Local modes of C on a site of O paired with another defect, in α-Al₂O₃", "Local modes of C_O–Y_Al in α-Al₂O₃, by charge", "Local modes of C_O–Y_Al(+3) across hosts"], "method": "Every value is calculated by DFT, and not measured, in the plane-wave PAW program VASP 6.6.1, and is in the meta-GGA r²SCAN unless it's under another method's name. The cell has 80 sites, on the lattice of r²SCAN in our DFT code, with one mean-value k-point, a cutoff of 500 eV and the PAW files Al, C_GW_new, O_GW_new and Y_sv. Its charge has a uniform background, and its forces no correction for that. Each run began with a rough one in PBEsol, from neutral atoms, whose mismatch in charge can set off a BRMIX warning there. The form and spin that it starts from were the lowest at this charge in HSE06, in a search of many sites, shapes and spins in our DFT code, on an earlier build, in which this charge is stable for some Fermi levels. That leaves out states whose carrier spreads into the host's bands. Such a search misses a lower form in about 4% of cases. r²SCAN relaxed that start, and moved the light atom (C#1) by ±0.02 Å along three axes. The other force constants began as the perfect supercell's in r²SCAN, with guessed springs for new bonds. Those that a local mode needs were then calculated, by further moves along it, until at least 95% of it lay along calculated moves. That analysis is by our own code. To compare methods, the screened hybrid HSE06 and the GGAs PBEsol and RPBE were each set to relax the defect in that cell, and to move it there along the highest of those modes, up to three (only the highest of a degenerate set), allowing for a small change in their shape. All keep that one lattice. Each method's own would change its values. There is no dispersion term, spin–orbit coupling, temperature or zero-point expansion of the lattice.", "lab_check": "For modes of heavier atoms, r²SCAN passed a check against 45 measured lines in semiconductors, with none in an oxide. It found no mode for one. Its harmonic values of the rest were 2.0% off on average and 9% at worst, and its changes between defects in one host were 8% off, with the right sign in 269 of the 270 that were over 3%. HSE06 was about 2% off, and PBEsol and RPBE 3 to 4% too low. Over both H and heavier atoms, 45 isotope shifts were 4.6% off. Most of the measured lines were read in abstracts, reviews and tables, and no mode in a gap of the host's bands was among them.", "known_error": "In 95 defects in oxides, nitrides and other crystals with wide gaps, a cell of about twice this size changed local modes by 0.5% on average and 2.6% at most, but for one that relaxed otherwise. A 2×2×2 k-mesh changed those of about 120 defects by 0.2% on average and 3% at most. Harder PAW files at 950 eV changed 115 defects' modes by 0.5% on average and 7% at most. Moving every atom changed three defects' by at most 0.2%. A mode near a band's edge can count as local in one cell and not in another, and one can be missed if it's weakly localised, above all in a gap, or if it lies mostly on a displaced neighbour. Under 1,000 cm⁻¹ HSE06's values, which come from its forces, are now and then rough. ", "definitions": "A local mode here lies outside the perfect crystal's phonon bands (over 1% above their top, or in a gap and 2.5% clear of them), and has at least 30% of its kinetic energy on the light atoms and their neighbours. The defect's other atoms may have modes of their own, which are given apart, and only where they were calculated and lie over 2% above the bands. The point group is that of the atoms within about 3 Å of the defect, to 0.05 Å. Modes that it makes degenerate are given as one, at their mean, since the cell's shape and its k-points can split them, and can lower the point group too. Wavenumbers are harmonic unless they're called anharmonic, and are for each element's commonest isotope. Whether a mode shows in infrared absorption or Raman scattering isn't calculated. A light atom's force constants and own wavenumbers are with every other atom held, along its three principal axes, and aren't lines of a spectrum. Its quartiles are those of the wavenumbers among which its kinetic energy along that axis is shared once all atoms move. Inside the host's bands these are rough, since they rest mostly on the perfect crystal's force constants, and are no sharp lines. A small v is a vacancy.", "structure_in_r²SCAN": {"shape": "One Y lies 0.63 Å from a 6-fold site of Al, with 9 O at 2.01 to 2.96 Å and 1 C at 2.30 Å. One C lies between the sites, with 2 O at 1.41 to 1.44 Å, 2 Al at 2.17 to 2.27 Å and 1 Y at 2.30 Å. A 4-fold site of O is empty, 1.67 Å from the Y and 1.35 Å from the C. Those two atoms are 2.30 Å apart.", "point_group": "C1", "atoms_Å": {"C#1": "0.000 0.000 0.000", "O#2": "-0.082 1.117 -0.850", "O#3": "-0.050 -1.153 -0.856", "Al#4": "-1.025 -0.080 1.908", "Al#5": "1.749 1.409 -0.341", "Y#6": "1.637 -1.388 0.836"}, "largest_force_left_eV/Å": 0.006}, "electrons_in_r²SCAN": {"net_spin_μB": 1, "moments_in_the_atoms'_spheres_μB": {"C#1": 0.43, "O#2": 0.07, "O#3": 0.05, "Y#6": 0.06}, "least_gap_within_one_spin_at_the_k_point_eV": 3.54, "energies_of_other_net_spins_above_it_unrelaxed_eV": {"3 μB": 6.01}}, "top_of_the_host's_phonon_bands_in_r²SCAN": "877 cm⁻¹, from the force constants of a perfect cell of 190 sites. Those lack the long-range field of the longest longitudinal optical waves, which may lie higher, or in a gap. Without that field a gap among the optical bands can also close, and a mode in it then isn't listed.", "local_modes": [{"r²SCAN_wavenumber_cm⁻¹": 1116, "degeneracy": 1, "lies": "27% above the host's phonon bands", "motion": "It mainly stretches O#2–C#1.", "shares_of_its_kinetic_energy": {"C#1": 0.68, "O#2": 0.25, "O#3": 0.03}, "moves_for_a_longest_of_1": {"C#1": "0.20 -0.52 0.83", "O#2": "-0.08 0.35 -0.38", "O#3": "-0.02 -0.03 -0.18", "Al#4": "0.02 0.00 -0.04", "Al#5": "0.04 -0.02 0.04"}, "changes_of_bonds_with_those_moves": {"C#1–O#2": 1.44, "C#1–O#3": 0.22, "C#1–Al#4": -0.71, "C#1–Al#5": 0.3, "C#1–Y#6": -0.78}, "direction_of_C#1's_move": "34° from the c axis", "isotopes_in_r²SCAN": [{"change": "¹³C in place of ¹²C at C#1", "wavenumber_cm⁻¹": 1086, "shift_cm⁻¹": -29.5}, {"change": "¹⁸O in place of ¹⁶O at O#2", "wavenumber_cm⁻¹": 1101, "shift_cm⁻¹": -15.2}], "by_method_cm⁻¹": {"r²SCAN": 1116, "HSE06": 1166, "PBEsol": 1105, "RPBE": 1092}, "methods'_range_as_%_of_their_mean": 6.6}, {"r²SCAN_wavenumber_cm⁻¹": 943, "degeneracy": 1, "lies": "8% above the host's phonon bands", "motion": "It mainly stretches O#3–C#1.", "shares_of_its_kinetic_energy": {"C#1": 0.55, "O#3": 0.22, "O#2": 0.03}, "moves_for_a_longest_of_1": {"C#1": "0.00 0.84 0.54", "O#2": "0.03 -0.20 -0.02", "O#3": "-0.05 -0.39 -0.38", "Al#4": "0.03 0.04 -0.05", "Al#5": "-0.09 -0.02 0.02"}, "changes_of_bonds_with_those_moves": {"C#1–O#2": -0.48, "C#1–O#3": 1.54, "C#1–Al#4": -0.51, "C#1–Al#5": -0.52, "C#1–Y#6": 0.33}, "direction_of_C#1's_move": "57° from the c axis", "isotopes_in_r²SCAN": [{"change": "¹³C in place of ¹²C at C#1", "wavenumber_cm⁻¹": 924, "shift_cm⁻¹": -19.6}, {"change": "¹⁸O in place of ¹⁶O at O#3", "wavenumber_cm⁻¹": 932, "shift_cm⁻¹": -11.0}], "by_method_cm⁻¹": {"r²SCAN": 943, "HSE06": 1012, "PBEsol": 957, "RPBE": 931}, "methods'_range_as_%_of_their_mean": 8.5}], "light_atoms_in_r²SCAN": [{"atom": "C#1", "neighbours_Å": {"O#2": 1.406, "O#3": 1.437, "Al#4": 2.168, "Al#5": 2.271, "Y#6": 2.303}, "principal_axes": [{"axis": "-0.24 0.51 -0.83", "force_constant_eV/Å²": 40.8, "own_wavenumber_cm⁻¹": 962, "quartiles_cm⁻¹": [590, 1120, 1120]}, {"axis": "0.06 -0.84 -0.53", "force_constant_eV/Å²": 27.6, "own_wavenumber_cm⁻¹": 790, "quartiles_cm⁻¹": [460, 940, 940]}, {"axis": "0.97 0.18 -0.17", "force_constant_eV/Å²": 12.4, "own_wavenumber_cm⁻¹": 530, "quartiles_cm⁻¹": [430, 560, 590]}]}], "bonds_by_method_Å": {"mean from C#1 to O#2 and O#3": {"r²SCAN": 1.422, "HSE06": 1.404, "PBEsol": 1.415, "RPBE": 1.427}}, "host_crystal": {"primitive_cell_Å": ["-4.7596 0.0000 0.0000", "2.3798 -4.1219 0.0000", "-2.3798 1.3740 4.3321"], "supercell_matrices": {"80 sites": [[-2, -2, 0], [-2, 0, 0], [0, 0, -2]]}}, "run_times": ["r²SCAN relaxation, force constants and local modes, in VASP, in the small cell (80 atoms): 2,234 s on 16 vCPUs (Intel Xeon).", "HSE06 relaxation and displacements, in VASP, in the small cell (80 atoms): 2,279 s on 32 vCPUs (AMD EPYC).", "PBEsol relaxation and displacements, in VASP, in the small cell (80 atoms): 584 s on 16 vCPUs (Intel Xeon).", "RPBE relaxation and displacements, in VASP, in the small cell (80 atoms): 542 s on 16 vCPUs (Intel Xeon).", "r²SCAN single point at another spin, in VASP, in the small cell (80 atoms): 146 s on 16 vCPUs (Intel Xeon)."]}